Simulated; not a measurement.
{"formula": "GeB3", "space_group": "Imma", "property": "relaxed structure and formation energy", "method": {"name": "r²SCAN", "program": "dft", "known_error": "On alloys and other crystals with few anions or none in our tests, it missed measured formation enthalpies by 0.05 eV per atom and volumes by 1.5% on average."}, "notes": ["A learned potential took the relaxation's first steps, and DFT finished it. No distortion of lower symmetry was looked for, except any that an order of spins or orbitals brings, so the crystal may be unstable against one.", "The hull is built from a list of measured and predicted phases of these elements, in the same method. Most of those were relaxed by a learned potential and then loosely by DFT, which in a few left the potential's cell as it was.", "A label such as Ge1 counts that element's sites, in the structure's order.", "Our list of phases has no other structure of this formula, so none was compared.", "The gap in r²SCAN is typically 20 to 30% too narrow, by our tests."], "structure": {"cell": {"a": 8.471, "b": 12.801, "c": 6.273}, "sites": [["Ge", "8h", 0, 0.1521, 0.0037], ["Ge", "8i", 0.2262, 0.25, 0.5595], ["B", "8h", 0, 0.0673, 0.7254], ["B", "8h", 0, 0.072, 0.2803], ["B", "16j", 0.1086, 0.1099, 0.5031], ["B", "16j", 0.1749, 0.0015, 0.3449]], "relaxed_in": "r²SCAN", "before_relaxation": {"source": "a guess, made by putting other elements into another crystal's structure, and relaxing or resizing it with learned potentials", "space_group": "Imma", "cell": {"a": 8.502, "b": 12.771, "c": 6.253}, "sites": [["Ge", "8h", 0, 0.1509, 0.004], ["Ge", "8i", 0.2242, 0.25, 0.5593], ["B", "8h", 0, 0.0665, 0.7255], ["B", "8h", 0, 0.072, 0.2814], ["B", "16j", 0.1071, 0.1104, 0.5043], ["B", "16j", 0.1744, 0.0018, 0.345]]}}, "values": {"formation_energy_eV_per_atom": -0.015, "energy_above_hull_meV_per_atom": 0, "cohesive_energy_eV_per_atom": 5.63, "band_gap_eV": 1.87, "gap_is_direct": false, "least_direct_gap_eV": 1.88, "density_g_per_cm3": 4.1, "volume_Å3_per_atom": 10.63, "magnetic_order": "none", "dimensions_of_bonding": 3, "is_polar": false, "nearest_neighbours_Å": {"B–B": 1.74, "Ge–B": 2.02}, "neighbours": {"Ge1": "2 B at 2.02 and 2.06 Å (118° apart) and 3 Ge (1 at 2.51 and 2 at 2.67 Å)", "Ge2": "2 B at 2.08 Å (119° apart) and 3 Ge (1 at 2.42 and 2 at 2.67 Å)", "B1": "5 B (2 at 1.76 and 3 at 1.78 Å) and 1 Ge at 2.06 Å", "B2": "5 B (2 at 1.74 and 3 at 1.78 Å) and 1 Ge at 2.02 Å", "B3": "5 B at 1.74 to 1.84 Å and 1 Ge at 2.08 Å", "B4": "6 B at 1.74 to 1.95 Å"}, "lowest_mixture_of_other_formulas": [{"formula": "B", "share_of_atoms": 0.75}, {"formula": "Ge", "share_of_atoms": 0.25}], "energy_above_that_mixture_meV_per_atom": -15}, "notes_on_the_results": {"notes": ["The formation energy is relative to diamond Ge and α-rhombohedral B.", "The relaxed crystal is itself among the listed phases, one built by analogy with a form of SiB₃.", "No moments survive from a start with parallel spins.", "The band gap is indirect, from a point near k = (0, 0.52, 0) to a point near k = (0, 0.41, 0). At their nearest, the two edges' k-points lie 0.06 Å⁻¹ apart. The least direct gap lies at a point near k = (0, 0.43, 0). Here k is in the reciprocal axes of the conventional cell."]}, "run_times": {"relaxation_and_ground_state": ["The learned potential PET-MAD, first guess at the structure, which DFT may not use (32 atoms): 14 s on 4 vCPUs (Intel Xeon).", "r²SCAN single point (32 atoms, 32 k-points, spin-polarised): 39 s on 4 vCPUs (AMD EPYC).", "r²SCAN single point (32 atoms, 135 k-points): 5 s on 16 vCPUs (AMD EPYC).", "r²SCAN relaxation (32 atoms, 32 k-points, 6 steps): 24 s on 16 vCPUs (Intel Xeon).", "r²SCAN single point with band energies, 4 runs (32 atoms, 32 k-points): from 6 s (bands at 25 k-points) to 13 s (bands at 49 k-points) on 16 vCPUs, summing to 35 s.", "Together these used 21 vCPU-minutes."]}}